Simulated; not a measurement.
{"title": "Ordered monolayers of R–NH₂ (R = octyl) on bare MgO(100)", "method": "Plane-wave PAW DFT in VASP 6.6.1, at 0 K with no vibrations. rev-vdW-DF2 relaxed the structures, and r²SCAN+rVV10, optB88-vdW and BEEF-vdW are single points on those. The three vdW-DFs use VASP's recommended PAW datasets at 500 eV, and r²SCAN+rVV10 harder ones at 600 eV. The single points have real-space projectors, a dipole correction and on a metal a finer mesh of k-points than the relaxations. Smearing is Gaussian, of 0.15 eV on a metal and otherwise 0.03, and energies are extrapolated to none. At each density, rigid molecules with extended chains were packed from random starts, the learned potential PET-MAD-S with D3 relaxed and varied the best of those, and DFT relaxed the lowest few. The free molecule is the lowest of up to four conformers, with its chain extended. A second search on the potential began from the lowest arrangements of the heads and their protons that it had found with ethyl tails.", "known_errors": "This kind of calculation missed our marks against measured monolayers, each of which was compared at its measured density, or else at the one with the lowest energy per molecule. For 33 layers the change of work function was off by 0.5 to 0.6 eV (69 to 87%, by the functional), mostly too negative, which is about as poor as guessing one value. Only 8 of those were measured from a clean face, and there rev-vdW-DF2 was off by 0.4 eV (56%). The tilts of 22 were off by 23° (109%), mostly too large. The thicknesses of 13 were off by 18%, and the densities of 18 by 19%, both mostly too small. The energies are unchecked. A second, harder search of 55 random layers found a packing over 0.1 eV lower for 3 of them, by up to 0.3 eV (16%). It moved their changes of work function, which depend strongly on the packing, by about 0.14 eV (12%) on average, and by up to 1.6 eV. Finer k-points moved 16 layers' energies by at most 0.02 eV (0.3% on average). The layer is a perfect crystal with at most three molecules in its cell, on a flat face. So small a cell can space the heads unevenly, which overstates a layer's crowding. A real layer has disordered chains, domains and pinholes, and may rebuild the face, as thiolates do on Cu, Ag and Au by binding adatoms. The search started from the stated form of the head, with acidic protons free to move, so another form may be lower. No barrier to forming the layer, or to its falling apart, was calculated. The energies leave out the entropy that a gas loses on binding, and any solvent, so they don't by themselves say which density forms. ", "face": {"name": "bare MgO(100)", "made": "The slab was cut from the bulk crystal, with 3 planes, of which the lowest is held. Its back is bare and relaxed. It keeps the lattice constants of r²SCAN+rVV10, and was relaxed again in each layer's own cell."}, "molecule": {"formula": "C₈H₁₉N", "smiles": "NCCCCCCCC", "R": "octyl"}, "equation": "R–NH₂ → RNH₂*", "notation": "* marks what is on the face, and a negative energy is downhill from the clean face and the gas. A tilt is from the face's normal, and the thickness runs from the clean face's highest atom to each molecule's highest, both other than H, and is averaged over the cell's molecules. The change of work function is that of the vacuum level over the face, against that under the slab. It leaves out band bending.", "layers": [{"molecules_per_nm²": 4.55, "area_per_molecule_Å²": 22.0, "molecules_in_the_cell": 2, "k_points": "3×3", "energy_of_the_equation_per_molecule_eV": {"rev-vdW-DF2": -1.22, "r²SCAN+rVV10": -1.31, "optB88-vdW": -1.56, "BEEF-vdW": -0.92}, "energy_per_area_in_rev-vdW-DF2_eV_per_nm²": -5.6, "change_of_work_function_eV": {"rev-vdW-DF2": -1.53, "r²SCAN+rVV10": -1.53, "optB88-vdW": -1.54, "BEEF-vdW": -1.52}, "tilt_of_each_tail_degrees": [38, 39], "thickness_Å": 10.3, "gauche_bonds_within_the_cell's_tails": 0, "each_molecule's_bonds_to_the_face_Å": ["N–Mg 2.31", "N–Mg 2.33"], "packings_relaxed_with_the_potential": 240, "DFT's_other_packings_above_it_eV_per_molecule": [0.01, 0.02, 0.07]}, {"molecules_per_nm²": 3.79, "area_per_molecule_Å²": 26.4, "molecules_in_the_cell": 1, "k_points": "3×4", "energy_of_the_equation_per_molecule_eV": {"rev-vdW-DF2": -1.19, "r²SCAN+rVV10": -1.28, "optB88-vdW": -1.52, "BEEF-vdW": -0.92}, "energy_per_area_in_rev-vdW-DF2_eV_per_nm²": -4.5, "change_of_work_function_eV": {"rev-vdW-DF2": -1.37, "r²SCAN+rVV10": -1.37, "optB88-vdW": -1.38, "BEEF-vdW": -1.37}, "tilt_of_each_tail_degrees": [50], "thickness_Å": 8.9, "gauche_bonds_within_the_cell's_tails": 0, "each_molecule's_bonds_to_the_face_Å": ["N–Mg 2.29"], "packings_relaxed_with_the_potential": 211, "DFT's_other_packings_above_it_eV_per_molecule": [0.07, 0.12]}, {"molecules_per_nm²": 3.25, "area_per_molecule_Å²": 30.8, "molecules_in_the_cell": 2, "k_points": "2×3", "energy_of_the_equation_per_molecule_eV": {"rev-vdW-DF2": -1.19, "r²SCAN+rVV10": -1.27, "optB88-vdW": -1.51, "BEEF-vdW": -0.96}, "energy_per_area_in_rev-vdW-DF2_eV_per_nm²": -3.9, "change_of_work_function_eV": {"rev-vdW-DF2": -1.32, "r²SCAN+rVV10": -1.33, "optB88-vdW": -1.33, "BEEF-vdW": -1.32}, "tilt_of_each_tail_degrees": [56, 54], "thickness_Å": 8.2, "gauche_bonds_within_the_cell's_tails": 0, "each_molecule's_bonds_to_the_face_Å": ["N–Mg 2.25", "N–Mg 2.32"], "packings_relaxed_with_the_potential": 239, "DFT's_other_packings_above_it_eV_per_molecule": [0.01, 0.15]}], "between_the_densities": {"molecules_per_nm²_with_the_lowest_energy_per_molecule": {"rev-vdW-DF2": 4.55, "r²SCAN+rVV10": 4.55, "optB88-vdW": 4.55, "BEEF-vdW": 3.25}, "one_density_is_within_0.05_eV_of_the_lowest_in_every_method": true, "energy_of_each_added_molecule_eV": {"from 3.25 to 3.79 per nm²": {"rev-vdW-DF2": -1.2, "r²SCAN+rVV10": -1.3, "optB88-vdW": -1.6, "BEEF-vdW": -0.7}, "from 3.79 to 4.55 per nm²": {"rev-vdW-DF2": -1.4, "r²SCAN+rVV10": -1.5, "optB88-vdW": -1.8, "BEEF-vdW": -0.9}}, "note": "An added molecule's energy is a small difference between two layers, which magnifies their errors several times."}, "structure_of_one_layer": {"molecules_per_nm²": 4.55, "cell_Å": [[-5.933, 2.966, 0.0], [-2.966, -5.933, 0.0], [0.0, 0.0, 36.0]], "atoms_Å": ["Mg -5.95 -0.01 1.04 held", "O -4.47 -1.49 1.00 held", "Mg -4.45 -1.49 3.15", "O -5.95 -0.01 3.14", "Mg -5.95 0.00 5.20", "O -4.50 -1.49 5.31", "Mg -0.02 -0.01 1.04 held", "O -4.47 1.48 1.00 held", "Mg -4.46 1.47 3.14", "O -0.02 -0.01 3.13", "Mg -0.02 -0.02 5.20", "O -4.48 1.49 5.27", "Mg -2.98 -0.01 1.04 held", "O -1.50 -1.49 1.00 held", "Mg -1.52 -1.49 3.15", "O -2.99 -0.01 3.16", "Mg -2.97 0.02 5.37", "O -1.48 -1.49 5.30", "Mg -5.95 -2.97 1.04 held", "O -4.47 -4.46 1.00 held", "Mg -4.47 -4.46 3.15", "O -5.95 -2.97 3.14", "Mg -5.95 -2.99 5.22", "O -4.46 -4.46 5.27", "Mg -2.98 -2.97 1.04 held", "O -7.43 -1.49 1.00 held", "Mg -7.44 -1.49 3.14", "O -2.98 -2.97 3.16", "Mg -3.00 -2.96 5.34", "O -7.41 -1.52 5.30", "N -2.60 -3.33 7.59", "C -3.48 -4.09 8.48", "C -2.76 -4.77 9.64", "C -3.66 -5.66 10.49", "C -2.95 -6.28 11.69", "C -3.84 -7.23 12.50", "C -3.14 -7.85 13.70", "C -4.03 -8.83 14.47", "C -3.35 -9.45 15.69", "H -2.04 -2.64 8.11", "H -1.92 -3.96 7.11", "H -3.99 -4.83 7.84", "H -4.27 -3.42 8.86", "H -1.92 -5.37 9.24", "H -2.30 -3.99 10.29", "H -4.07 -6.48 9.85", "H -4.54 -5.08 10.83", "H -2.06 -6.83 11.34", "H -2.58 -5.48 12.35", "H -4.75 -6.69 12.83", "H -4.21 -8.04 11.83", "H -2.81 -7.05 14.39", "H -2.22 -8.37 13.37", "H -4.35 -9.64 13.78", "H -4.96 -8.32 14.78", "H -3.07 -8.67 16.42", "H -2.42 -9.98 15.40", "H -4.00 -10.17 16.20", "N -3.34 -0.26 7.66", "C -4.29 0.51 8.47", "C -5.13 -0.34 9.43", "C -4.36 -0.99 10.58", "C -5.23 -1.93 11.42", "C -4.49 -2.56 12.60", "C -5.36 -3.52 13.41", "C -4.64 -4.14 14.61", "C -5.53 -5.09 15.41", "H -2.54 -0.56 8.22", "H -3.80 -1.11 7.29", "H -4.94 1.07 7.77", "H -3.72 1.28 9.04", "H -5.95 0.29 9.85", "H -5.63 -1.12 8.83", "H -3.94 -0.19 11.23", "H -3.49 -1.55 10.18", "H -6.11 -1.38 11.79", "H -5.63 -2.73 10.76", "H -3.59 -3.10 12.23", "H -4.11 -1.76 13.26", "H -5.73 -4.33 12.75", "H -6.27 -2.99 13.77", "H -4.28 -3.34 15.27", "H -3.74 -4.68 14.26", "H -5.91 -5.91 14.78", "H -6.41 -4.57 15.82", "H -4.99 -5.55 16.26"]}, "run_times": ["rev-vdW-DF2 relaxation of a molecule in VASP, with the learned potential PET-MAD-S choosing the steps, 2 runs (28 atoms): 209 to 240 s each on 32 vCPUs (AMD EPYC, Intel Xeon).", "single points of a molecule in VASP, in rev-vdW-DF2, optB88-vdW, BEEF-vdW (28 atoms): 288 s on 32 vCPUs (AMD EPYC).", "single points of a molecule in VASP, in r²SCAN+rVV10 (28 atoms): 267 s on 32 vCPUs (AMD EPYC).", "search over packings with the learned potential PET-MAD-S and D3, 12 runs (50 to 98 atoms): 201 to 631 s each on 32 vCPUs (AMD EPYC, Intel Xeon).", "rev-vdW-DF2 relaxation in VASP, with the learned potential PET-MAD-S choosing the steps, 7 runs (86 to 98 atoms): 282 to 623 s each on 32 vCPUs (AMD EPYC, Intel Xeon).", "rev-vdW-DF2 relaxation in VASP, with the learned potential PET-MAD-S choosing the steps, 10 runs (18 to 46 atoms): 182 to 554 s each on 16 vCPUs (AMD EPYC, Intel Xeon).", "single points in VASP, in rev-vdW-DF2, optB88-vdW, BEEF-vdW, 2 runs (86 to 98 atoms): 245 to 330 s each on 32 vCPUs (AMD EPYC, Intel Xeon).", "single points in VASP, in r²SCAN+rVV10, 6 runs (18 to 98 atoms): 158 to 789 s each on 32 vCPUs (AMD EPYC).", "single points in VASP, in rev-vdW-DF2, with spin, 2 runs (86 to 98 atoms): 239 to 371 s each on 32 vCPUs (AMD EPYC).", "single points in VASP, in rev-vdW-DF2, optB88-vdW, BEEF-vdW, 4 runs (18 to 46 atoms): 301 to 1,028 s each on 16 vCPUs (AMD EPYC, Intel Xeon).", "search over packings with the learned potential PET-MAD-S and D3, 6 runs (28 to 46 atoms): 98 to 292 s each on 16 vCPUs (AMD EPYC, Intel Xeon).", "single points in VASP, in rev-vdW-DF2, with spin (46 atoms): 280 s on 16 vCPUs (AMD EPYC)."]}